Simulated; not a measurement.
{"material": "P6₃/mmc Zr(0001) on R-3m Bi₂GeTe₄(0001)", "family": "metals on semiconductors and insulators", "design": {"substrate": "Bi2GeTe4", "film": "Zr", "fit": 1}, "method": "One abrupt interface between two stoichiometric slabs in vacuum, at 0 K, with the film strained to the substrate. Indices are on the axes of each space group's standard setting. Each crystal was relaxed beforehand in r²SCAN+rVV10 in VASP. The learned potential PET-MAD ranked its faces and endings, and with D3 chose the arrangement, and but for magnetic metals and some other magnets set the film's thinning and inner displacements and each slab's far face, which DFT holds as they are. r²SCAN+rVV10 in our DFT code (PAW, 480 eV, dipole correction) relaxed up to 6 Å on each side of the interface, and the same atoms of each slab alone, for up to three pairs of endings. The values are those of the pair with the highest work of separation less the cost of its two cuts, which is the potential's less what the bare slabs gain in DFT. Band edges are those of the unstrained bulk crystals in HSE06, plus any spin–orbit shift, lined up by the atoms' potentials in each slab's middle, and followed to the interface along any field there. The spin–orbit shifts of Bi₂GeTe₄ are HSE06's own, on that build. They're how far the whole zone's edges move, against the mean potential, when the coupling is turned on.", "check_against_measurements": {"summary": "The barriers were compared with published measurements on 249 pairs, whatever face was measured and with a pair's two barriers related by its measured gap, and were 0.45 eV off for electrons and 0.53 for holes (root mean square), with the largest misses on wide gaps. Their differences between two substrates under one metal beat predicting none, though for electrons only narrowly without the gaps of over 5 eV, but those between two metals on one substrate didn't: they were 0.44 eV off against 0.38, though 70% of those measured at 0.2 eV or more had the right sign. The works were compared with those of 62 pairs, mostly from liquid drops on ceramics or glass and then raised by 28% (the median by which the solid metals' calculated surface energies exceed their liquids' measured surface tensions), and were 0.76 J/m² too high on average, most of all on nitrides, SiC and diamond, and their differences were worse than predicting none (1.04 against 0.54 J/m²). The dipole is unchecked. Where two metals' barriers were calculated to differ by 0.65 eV or more, the measured difference was typically a third of that, so a ranking of metals is the calculation's, and may not hold in real contacts. The 25 electron barriers that were calculated at 0.6 eV or less, with 1.5 eV or more for holes, were 0.5 eV too low on average. About a fifth of the library was added after this comparison: most of its magnets, ordered alloys and semimetals, every crystal of over 24 atoms, and those with Pr, Nd or a noble gas. Eleven electron barriers with those metals, seven of them Cr's, were then 0.77 eV off, or 0.43 without Cr on BN, which was 2.2 eV too low. Three more were stopped unfinished.", "properties": {"electron barrier": {"bar": "missed, with an error in a change of substrate of 0.63 eV, against a bar of 0.40 and 1.31 for predicting no change", "least_change_taken_as_resolved": "0.65 eV"}, "hole barrier": {"bar": "missed, with an error in a change of substrate of 0.80 eV, against a bar of 0.40 and 1.71 for predicting no change", "least_change_taken_as_resolved": "0.8 eV"}}, "failed": {"a barrier's change between two metals on one substrate": "an error of 0.44 eV, against a bar of 0.40 and 0.38 for predicting no change", "work of separation": "an error in a change of 1.04 J/m², against a bar of 0.45 and 0.54 for predicting no change"}}, "known_limit": "Against measurements of liquid metals on crystals with a gap, this method's works of separation did worse than predicting no change. They are those of ideal, clean faces, and can be many times the measured ones, above all on diamond, SiC and nitrides. Our DFT code often warns that a k-mesh, which is shifted off Γ, lacks the crystal's symmetry. For 107 bulk crystals with that warning, the HSE06 gaps were within 0.1 eV of VASP's. Its effect on the slabs is untested.", "warnings": ["Nothing tests how far the two crystals would react in time, or whether this interface could be grown. Other faces, endings or oxygen contents can give very different values."], "caution": "Some of these results are doubtful; see the notes after them.", "substrate": {"formula": "Bi2GeTe4", "space_group": "R-3m", "lattice_lengths_A": [4.333, 4.333, 42.277], "face": "(0001)", "cells_in_the_ending": 1, "outer_planes_before_relaxing": "Te, Bi at 1.7 Å", "on_the_relaxed_bare_face": "each element's outermost atom lies at a depth of 0.0 Å for Te, 1.7 Å for Bi and 5.5 Å for Ge", "hse06_gap_eV": 0.11, "r2scan_rvv10_gap_without_spin_orbit_coupling_eV": 0.88, "spin_orbit_coupling_included": true, "bare_ionisation_energy_eV": 5.15, "bare_electron_affinity_eV": 5.04}, "film": {"formula": "Zr", "space_group": "P6_3/mmc", "lattice_lengths_A": [3.236, 3.236, 5.14], "face": "(0001)", "cells_in_the_ending": 1, "outer_planes_before_relaxing": "Zr, Zr at 2.6 Å", "note": "The lattice lengths are the unstrained crystal's, and the bare levels the strained film's.", "bare_work_function_eV": 4.37}, "fit": "7 cells of Zr(0001) on 4 of Bi₂GeTe₄(0001), with [1-540] along [1-210], in 65.0 Å² and 91 atoms; the film is strained by +1.2% and +1.2% in the plane and −0.7% along its normal", "values": {"electron_barrier_eV": null, "hole_barrier_eV": null, "work_of_separation_J_per_m2": 2.08, "shortest_distance_across_A": 2.79, "interface_dipole_eV": null}, "standard_errors": {"electron_barrier_eV": null, "hole_barrier_eV": null, "interface_dipole_eV": null}, "definitions": {"electron_barrier_eV": "The substrate's conduction edge less the Fermi level.", "hole_barrier_eV": "The Fermi level less the substrate's valence edge.", "work_of_separation_J_per_m2": "The energy to part the interface into two relaxed slabs, with the film still strained.", "shortest_distance_across_A": "The shortest distance between an atom of the substrate and one of the film.", "interface_dipole_eV": "How far joining raises the film's levels against the substrate's, from where a common vacuum level puts them.", "standard_errors": "Rough allowances for tied endings, a field in a slab, charge in r²SCAN's bands or a semimetal's gap on the k-mesh. They aren't statistical, and leave out the method's own error."}, "search": ["the learned potential PET-MAD, with D3's dispersion, relaxed 32 placings, and has a work of separation of 1.89 J/m² for this one", "Bi₂GeTe₄ ends, before relaxing and in one cell of its face, in Te, Bi at 1.7 Å", "Zr ends, before relaxing and in one cell of its face, in Zr, Zr at 2.6 Å"], "other_endings": [], "bonding": "shortest distance across 2.79 Å (Zr–Te, the film's atom first); contacts within 1.17 times their covalent radii and 0.7 Å of both atoms' shortest: Zr–Te 18.5 per nm² at 2.79–3.07 Å", "structure": {"cell_A": [[8.665, 0.0, 0.0], [-4.333, 7.504, 0.0], [0.0, 0.0, 51.2]], "symbols": "Te Bi Te Ge Te Bi Te Te Bi Te Ge Te Bi Te Te Bi Te Ge Te Bi Te Te Bi Te Ge Te Bi Te Te Bi Te Ge Te Bi Te Te Bi Te Ge Te Bi Te Te Bi Te Ge Te Bi Te Te Bi Te Ge Te Bi Te Zr Zr Zr Zr Zr Zr Zr Zr Zr Zr Zr Zr Zr Zr Zr Zr Zr Zr Zr Zr Zr Zr Zr Zr Zr Zr Zr Zr Zr Zr Zr Zr Zr Zr Zr", "substrate_atoms": 56, "positions_from_the_learned_potential_A": [[2.17, 1.25, 6.72], [-2.16, 3.75, 8.47], [0.0, 2.5, 10.57], [2.17, 1.25, 12.21], [-2.17, 3.75, 13.86], [0.0, 2.5, 15.95], [2.17, 1.25, 17.7], [2.17, 3.75, 20.82], [-0.0, 2.5, 22.56], [2.17, 1.25, 24.66], [0.0, 0.0, 26.3], [-0.1, 2.45, 28.13], [2.13, 1.33, 30.01], [4.31, 7.49, 31.98], [0.0, 5.0, 6.72], [0.01, 0.0, 8.47], [-2.16, 6.26, 10.57], [-0.0, 5.0, 12.21], [-4.33, 7.5, 13.86], [-2.17, 6.25, 15.95], [0.0, 5.0, 17.7], [-0.0, 7.5, 20.82], [-2.17, 6.25, 22.56], [-0.0, 5.0, 24.66], [-2.17, 3.75, 26.3], [-2.17, 6.36, 28.11], [-0.01, 4.98, 30.03], [-1.82, 3.47, 32.14], [6.5, 1.25, 6.72], [2.17, 3.75, 8.47], [4.33, 2.5, 10.57], [6.5, 1.25, 12.21], [2.17, 3.75, 13.86], [4.33, 2.5, 15.95], [6.5, 1.25, 17.7], [6.5, 3.75, 20.82], [4.33, 2.5, 22.56], [6.5, 1.25, 24.66], [4.33, -0.0, 26.3], [4.32, 2.51, 28.09], [6.41, 1.16, 30.01], [-0.41, 7.3, 32.15], [4.34, 5.0, 6.72], [4.34, 0.0, 8.47], [2.17, 6.26, 10.57], [4.33, 5.0, 12.21], [-0.0, 7.5, 13.86], [2.17, 6.25, 15.95], [4.33, 5.0, 17.7], [4.33, 7.5, 20.82], [2.17, 6.25, 22.56], [4.33, 5.0, 24.66], [2.17, 3.75, 26.3], [2.25, 6.19, 28.12], [4.45, 4.97, 30.02], [2.23, 4.13, 32.11], [-0.01, 4.94, 44.48], [0.62, 3.16, 42.06], [-0.0, 4.94, 39.47], [0.58, 3.19, 36.88], [0.01, 4.95, 34.23], [-2.48, 7.09, 44.48], [-1.86, 5.3, 42.06], [-2.48, 7.09, 39.47], [-1.82, 5.32, 36.88], [-2.48, 7.08, 34.35], [5.56, 3.87, 44.48], [6.19, 2.09, 42.06], [5.57, 3.87, 39.47], [6.22, 2.11, 36.97], [5.45, 3.93, 34.56], [-0.63, 1.73, 44.48], [4.33, 7.45, 42.06], [-0.62, 1.73, 39.47], [4.33, 7.44, 36.86], [-0.63, 1.75, 34.36], [3.09, 6.01, 44.48], [3.71, 4.23, 42.06], [3.09, 6.02, 39.47], [3.67, 4.24, 36.96], [3.09, 6.02, 34.34], [2.47, 2.8, 44.48], [3.09, 1.01, 42.06], [2.48, 2.8, 39.47], [3.09, 0.98, 36.96], [2.46, 2.68, 34.54], [4.94, 0.65, 44.48], [1.24, 6.38, 42.06], [4.95, 0.66, 39.47], [1.23, 6.33, 36.88], [5.06, 0.73, 34.57]], "relaxed_positions_A": [[2.17, 1.25, 6.72], [-2.16, 3.75, 8.47], [0.0, 2.5, 10.57], [2.17, 1.25, 12.21], [-2.17, 3.75, 13.86], [0.0, 2.5, 15.95], [2.17, 1.25, 17.7], [2.17, 3.75, 20.82], [0.0, 2.5, 22.56], [2.17, 1.25, 24.66], [0.0, 0.0, 26.3], [0.1, 2.48, 27.91], [3.02, 0.93, 30.14], [4.41, 6.92, 32.9], [0.0, 5.0, 6.72], [0.01, 0.0, 8.47], [-2.16, 6.26, 10.57], [0.0, 5.0, 12.21], [-4.33, 7.5, 13.86], [-2.17, 6.25, 15.95], [0.0, 5.0, 17.7], [0.0, 7.5, 20.82], [-2.17, 6.25, 22.56], [0.0, 5.0, 24.66], [-2.17, 3.75, 26.3], [-2.08, 6.26, 28.07], [-0.41, 4.57, 29.86], [-1.67, 2.72, 33.12], [6.5, 1.25, 6.72], [2.17, 3.75, 8.47], [4.33, 2.5, 10.57], [6.5, 1.25, 12.21], [2.17, 3.75, 13.86], [4.33, 2.5, 15.95], [6.5, 1.25, 17.7], [6.5, 3.75, 20.82], [4.33, 2.5, 22.56], [6.5, 1.25, 24.66], [4.33, 0.0, 26.3], [4.26, 2.54, 27.83], [5.98, 0.31, 30.51], [-0.61, 6.63, 32.92], [4.34, 5.0, 6.72], [4.34, 0.0, 8.47], [2.17, 6.26, 10.57], [4.33, 5.0, 12.21], [0.0, 7.5, 13.86], [2.17, 6.25, 15.95], [4.33, 5.0, 17.7], [4.33, 7.5, 20.82], [2.17, 6.25, 22.56], [4.33, 5.0, 24.66], [2.17, 3.75, 26.3], [2.18, 6.34, 27.91], [5.47, 3.36, 30.52], [2.16, 3.82, 32.83], [0.05, 4.45, 45.18], [0.67, 2.67, 42.77], [0.05, 4.45, 40.17], [0.69, 2.72, 37.58], [0.03, 4.43, 34.95], [-2.43, 6.6, 45.18], [-1.8, 4.81, 42.77], [-2.42, 6.6, 40.17], [-1.7, 4.76, 37.6], [-2.47, 6.52, 35.17], [5.62, 3.38, 45.18], [6.24, 1.6, 42.77], [5.62, 3.38, 40.17], [6.25, 1.56, 37.65], [5.4, 3.41, 35.3], [-0.57, 1.24, 45.18], [4.39, 6.96, 42.77], [-0.57, 1.24, 40.17], [4.39, 6.89, 37.66], [-0.51, 1.13, 35.2], [3.14, 5.52, 45.18], [3.77, 3.74, 42.77], [3.15, 5.53, 40.17], [3.7, 3.75, 37.68], [3.11, 5.53, 35.08], [2.52, 2.31, 45.18], [3.15, 0.52, 42.77], [2.53, 2.31, 40.17], [3.17, 0.54, 37.61], [2.56, 2.18, 35.08], [5.0, 0.16, 45.18], [1.29, 5.88, 42.77], [5.0, 0.17, 40.17], [1.21, 5.87, 37.54], [5.1, 0.29, 35.11]], "largest_force_eV_per_A": 0.045}, "notes_on_the_results": {"warnings": ["Spin–orbit coupling may close or invert Bi₂GeTe₄'s gap, so its edges may be out by a few tenths of an eV.", "The joined cell has rearranged, moving an atom of Bi in Bi₂GeTe₄ by 2.1 Å, and another search could end elsewhere.", "The crystals have begun to react or mix, and the values include that. These atoms have lost at least half of their shortest bonds to their own crystal, and are bonded to the other: 2 Te of Bi₂GeTe₄ (from Bi to Zr).", "The comparison with measurements had no search of the whole zone, and took every spin–orbit shift from r²SCAN, so it doesn't test how the edges of Bi₂GeTe₄ are found here."], "why_null": "Values of electron_barrier_eV, hole_barrier_eV and interface_dipole_eV that aren't known to be sound are left out."}, "run_times": ["structure search with the learned potential PET-MAD and D3 (91 atoms): 107 s on 16 vCPUs (AMD EPYC).", "r²SCAN+rVV10 potentials and edges of a bulk crystal in our DFT code (7 atoms): 7 s on 16 vCPUs (AMD EPYC).", "HSE06 band edges of a bulk crystal in our DFT code (7 atoms): 14 s on 16 vCPUs (AMD EPYC).", "r²SCAN+rVV10 relaxation of a slab in our DFT code, 3 runs (56 to 91 atoms): 58 to 606 s each on 16 vCPUs (AMD EPYC).", "r²SCAN+rVV10 single point of a slab in our DFT code, 2 runs (56 to 91 atoms): 154 to 176 s each on 16 vCPUs (AMD EPYC).", "r²SCAN+rVV10 relaxation of a slab in our DFT code (35 atoms): 53 s on 16 vCPUs (AMD EPYC).", "r²SCAN+rVV10 single point of a slab in our DFT code (35 atoms): 51 s on 16 vCPUs (AMD EPYC).", "HSE06 band edges of Bi₂GeTe₄, at listed points and over the zone, in our DFT code (7 atoms): 21 s on 16 vCPUs (Intel Xeon).", "HSE06 band edges of Bi₂GeTe₄ over the zone, without and with spin–orbit coupling, each started from r²SCAN, in our DFT code (7 atoms): 93 s on 16 vCPUs (Intel Xeon)."]}